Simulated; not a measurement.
{"series": "Pairs of a vacancy of Si with a defect on a site of Ge in SiGe ordered as zinc blende, at the charge 0", "what_changes": "the partner", "about": "These values are gathered from the members' own records, and the series may have further members that aren't given here. A pair of members is compared in the methods that have both. The methods disagree on it if two put it in opposite orders, each by more than any stated margin, and it's otherwise too close to tell if one is within that margin. Signs are counted likewise. A percentage is null where the mean size is within the margin. Agreement between methods doesn't show that they're right.", "quantities": [{"quantity": "the relaxation volume, in Å³", "methods_and_checks": ["Plane-wave PAW DFT, from supercells' stresses, with each method on its own lattice. Against measurements, and as a share of their mean size, HSE06 missed the volumes of 12 dopants in Si, Ge, GaAs and diamond by 20% on average, the pressure shifts of 16 levels in Si, Ge, GaAs and InP by 19%, and the traceless dipoles of 6 defects in Si and diamond by 26%, with every clear sign right. Most of those levels' shifts are largely the band's own. No other host was checked, and so no oxide or nitride."], "members": [{"member": "B on a site of Ge", "HSE06": -23.1, "DD-r²SCAN": -22.1, "r²SCAN": -22.4}, {"member": "P on a site of Ge", "HSE06": -18.0, "DD-r²SCAN": -16.7, "r²SCAN": -16.6}, {"member": "Sn on a site of Ge", "HSE06": -10.0, "DD-r²SCAN": -9.6, "r²SCAN": -10.3}], "agreement": {"margin": 0.7, "all methods": {"on_each_member's_sign": {"agree": 3, "disagree": 0}, "on_each_pair's_order": {"agree": 3, "disagree": 0}}, "DD-r²SCAN against HSE06": {"on_each_member's_sign": {"agree": 3, "disagree": 0}, "on_each_pair's_order": {"agree": 3, "disagree": 0}, "mean_difference": 0.9, "mean_absolute_difference_as_percent_of_the_mean_size": 5.3, "mean_absolute_difference_in_changes_between_members_as_percent_of_their_mean_size": 6.9}, "r²SCAN against HSE06": {"on_each_member's_sign": {"agree": 3, "disagree": 0}, "on_each_pair's_order": {"agree": 3, "disagree": 0}, "mean_difference": 0.6, "mean_absolute_difference_as_percent_of_the_mean_size": 4.7, "mean_absolute_difference_in_changes_between_members_as_percent_of_their_mean_size": 13.0}}}]}